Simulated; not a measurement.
{"formula": "MgTa2O6", "space_group": "Pbcn", "property": "lattice thermal conductivity", "of": {"temperature_K": 600}, "method": {"name": "the phonons' Boltzmann equation with three-phonon, four-phonon and isotope scattering, and wave-like tunnelling between branches, on forces from r²SCAN", "program": "The DFT code, phono3py 4.13 and FourPhonon 1.3, with our own scripts for the force constants", "known_error": "In our test of r²SCAN near 300 K on 44 crystals that are bonded in three dimensions, it lay typically 13% above single crystals' measured values and 50% above polycrystals', and one in ten was off by a factor of 2."}, "notes": ["The crystal is taken as perfectly ordered, and any mixing of its elements on one kind of site, as in a solid solution, would usually lower the conductivity, and greatly if their masses differ widely.", "The conductivity is a mean over directions, for the perfect lattice as it is at 0 K, whether or not that survives to this temperature.", "The force constants were fitted to the forces in 40 randomly displaced supercells, with Born charges found by perturbation theory with r²SCAN.", "The strongest bonds set the cubic forces' share, which says little of a loosely held atom.", "The carriers' medians are weighted by the heat that each mode carries, and that of the free path needn't be the product of the other two. These medians follow whichever modes still carry the heat, so more scattering can raise them.", "Branches are counted from the lowest at each wavevector.", "The phonons' mesh has 147 wavevectors, and a listed mode's share of the heat is that of all its equivalent wavevectors together. The modes nearest Γ also stand for the longer waves that the mesh misses, so their shares, and those of the lowest frequencies, depend on the mesh.", "Tunnelling between branches is in the conductivity, and is left out of the shares of the heat and of the medians.", "The grains' walls are taken to scatter every phonon. The values by axis within one grain have the bulk crystal's tunnelling.", "Wavevectors q are in the reciprocal axes of the conventional cell.", "The values leave out spin–orbit coupling.", "The remaining notes are on the crystal's structure and ground state.", "In a wide-gap oxide of Ti, V, Nb, Ta, Mo or W, the gap in r²SCAN is typically 0 to 15% below the measured edge of absorption, by our tests."], "structure": {"cell": {"a": 14.19, "b": 5.713, "c": 5.038}, "sites": [["Mg", "4c", 0, 0.1606, 0.25], ["Ta", "8d", 0.1598, 0.3215, 0.7424], ["O", "8d", 0.0793, 0.1155, 0.5902], ["O", "8d", 0.0962, 0.3952, 0.0712], ["O", "8d", 0.2442, 0.3745, 0.4176]], "relaxed_in": "r²SCAN", "starting_structure": "a guess, made by putting other elements into another crystal's structure, and relaxing or resizing it with learned potentials"}, "values": {"conductivity_W_per_m_K": 3.4, "conductivity_by_axis_W_per_m_K": {"a": 2.8, "b": 3.0, "c": 4.6}, "isotopically_pure_conductivity_W_per_m_K": 3.5, "conductivity_in_100_nm_grains_W_per_m_K": 2.8, "conductivity_by_axis_within_one_100_nm_grain_W_per_m_K": {"a": 2.2, "b": 2.4, "c": 3.7}, "frequency_below_which_heat_is_carried_in_100_nm_grains_cm-1": {"50%": 70, "90%": 300}, "percent_of_heat_by_the_lowest_three_branches_in_100_nm_grains": 53, "lattice_thermal_diffusivity_mm2_per_s": 1.0, "isochoric_heat_capacity_MJ_per_m3_K": 3.33, "heat_carriers": {"median_free_path_nm": 21, "median_speed_km_per_s": 2.7, "median_lifetime_ps": 7.0, "percent_of_heat_capacity_that_carries_half_the_heat": 0.61}, "frequency_below_which_heat_is_carried_cm-1": {"50%": 60, "90%": 237}, "percent_of_heat_by_frequency_cm-1": {"0 to 50": 40, "50 to 100": 37, "100 to 150": 9, "150 to 200": 2, "200 to 250": 2, "250 to 300": 2, "300 to 350": 1, "350 to 400": 1, "over 400": 5}, "percent_of_heat_by_branch": {"1": 26, "2": 19, "3": 17, "4": 4, "5": 7, "6": 3, "7 to 108": 23}, "modes_that_carry_the_most_heat": [{"branch": 1, "at": "q = (1/3, 1/7, 0)", "equivalent_wavevectors": 4, "frequency_cm-1": 32, "speed_km_per_s": 2.7, "lifetime_ps": 46, "percent_of_heat": 5.3}, {"branch": 1, "at": "q = (1/3, 0, 1/7)", "equivalent_wavevectors": 4, "frequency_cm-1": 38, "speed_km_per_s": 2.9, "lifetime_ps": 28, "percent_of_heat": 4.0}, {"branch": 3, "at": "q = (1/3, 0, 0)", "equivalent_wavevectors": 2, "frequency_cm-1": 42, "speed_km_per_s": 4.9, "lifetime_ps": 18, "percent_of_heat": 3.7}, {"branch": 3, "at": "q = (0, 0, 1/7)", "equivalent_wavevectors": 2, "frequency_cm-1": 55, "speed_km_per_s": 5.1, "lifetime_ps": 13, "percent_of_heat": 3.5}, {"branch": 1, "at": "q = (1/3, 1/7, 1/7)", "equivalent_wavevectors": 8, "frequency_cm-1": 45, "speed_km_per_s": 3.0, "lifetime_ps": 14, "percent_of_heat": 3.4}, {"branch": 1, "at": "q = (0, 1/7, 1/7)", "equivalent_wavevectors": 4, "frequency_cm-1": 41, "speed_km_per_s": 3.0, "lifetime_ps": 17, "percent_of_heat": 2.6}, {"branch": 3, "at": "q = (0, 1/7, 0)", "equivalent_wavevectors": 2, "frequency_cm-1": 44, "speed_km_per_s": 5.0, "lifetime_ps": 11, "percent_of_heat": 2.4}, {"branch": 1, "at": "q = (0, 0, 1/7)", "equivalent_wavevectors": 2, "frequency_cm-1": 31, "speed_km_per_s": 3.2, "lifetime_ps": 21, "percent_of_heat": 2.3}], "heat_capacity_weighted_anharmonic_linewidth_percent_of_frequency": 3.3, "cubic_forces_at_classical_thermal_displacements_percent_of_harmonic": 20, "four_phonon_percent_of_heat_carrying_phonons_scattering": 6, "tunnelling_percent_of_conductivity": 20}, "ground_state": {"method": "r²SCAN", "program": "dft", "energy_above_hull_meV_per_atom": 0, "magnetic_order": "none"}, "notes_on_the_results": {"notes": ["The conductivity would be 5% higher without four-phonon scattering, and unchanged in the relaxation-time approximation.", "Our own correction for the longest sound waves, which phono3py's mesh samples poorly, gives 14% of the conductivity.", "Tunnelling isn't calculated again for the mean values without four-phonon scattering, with one isotope of each element and in grains, but is held at 0.69 W/(m K).", "By the fitted force constants, the lowest optical mode at Γ is 62 cm⁻¹, moving the atoms mostly along b, with 84% of its kinetic energy on Ta and 16% on O; and the lowest mode of the waves that double the cell, at q = (1/2, 0, 0), is 37 cm⁻¹, moving the atoms mostly along b, with 77% of its kinetic energy on Ta and 19% on O. Under 40 cm⁻¹ the fit can be off by tens of cm⁻¹, and can hide a weak instability.", "A separate calculation of its harmonic spectrum, by frozen waves, found no imaginary mode at its own wavevectors."]}, "run_times": {"this_property": ["Drawing of randomly displaced supercells: 3 s on 4 vCPUs (Intel Xeon).", "r²SCAN single point, 44 runs: from 13 s (108 atoms, 4 k-points) to 84 s (144 atoms, 6 k-points) on 16 vCPUs (AMD EPYC), summing to 22 min.", "r²SCAN DFPT permittivity and Born charges with their ground state (36 atoms, 24 k-points, further k-points of its own for the field's response): 24 s on 16 vCPUs (AMD EPYC).", "phono3py and FourPhonon, phonon Boltzmann transport with three-phonon scattering and randomly sampled four-phonon processes, after a fit of force constants to given forces (36 atoms, 147 three-phonon q-points): 8.3 min on 16 vCPUs (AMD EPYC).", "Together these used 8.1 vCPU-hours."]}}